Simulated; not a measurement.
{"series": "Pairs of Si on a site of Al with a defect on a site of O in α-Al2O3, at the charge -1", "what_changes": "the partner", "about": "These values are gathered from the members' own records, and the series may have further members that aren't given here. A pair of members is compared in the methods that have both. The methods disagree on it if two put it in opposite orders, each by more than any stated margin, and it's otherwise too close to tell if one is within that margin. Signs are counted likewise. A percentage is null where the mean size is within the margin. Agreement between methods doesn't show that they're right.", "quantities": [{"quantity": "the relaxation volume with the Fermi level tied to the valence band's edge, in Å³", "methods_and_checks": ["Plane-wave PAW DFT, from supercells' stresses, with each method on its own lattice. Against measurements, and as a share of their mean size, HSE06 missed the volumes of 12 dopants in Si, Ge, GaAs and diamond by 20% on average, the pressure shifts of 16 levels in Si, Ge, GaAs and InP by 19%, and the traceless dipoles of 6 defects in Si and diamond by 26%, with every clear sign right. Most of those levels' shifts are largely the band's own. No other host was checked, and so no oxide or nitride."], "members": [{"member": "C on a site of O", "HSE06": 4.9, "DD-r²SCAN": 4.8, "r²SCAN": 5.0}, {"member": "Cl on a site of O", "HSE06": 22.5, "DD-r²SCAN": 22.1, "r²SCAN": 22.7}, {"member": "a vacancy of O", "HSE06": 7.4, "DD-r²SCAN": 7.2, "r²SCAN": 7.3}], "agreement": {"margin": 0.7, "all methods": {"on_each_member's_sign": {"agree": 3, "disagree": 0}, "on_each_pair's_order": {"agree": 3, "disagree": 0}}, "DD-r²SCAN against HSE06": {"on_each_member's_sign": {"agree": 3, "disagree": 0}, "on_each_pair's_order": {"agree": 3, "disagree": 0}, "mean_difference": -0.233, "mean_absolute_difference_as_percent_of_the_mean_size": 2.0, "mean_absolute_difference_in_changes_between_members_as_percent_of_their_mean_size": 1.7}, "r²SCAN against HSE06": {"on_each_member's_sign": {"agree": 3, "disagree": 0}, "on_each_pair's_order": {"agree": 3, "disagree": 0}, "mean_difference": 0.0667, "mean_absolute_difference_as_percent_of_the_mean_size": 1.1, "mean_absolute_difference_in_changes_between_members_as_percent_of_their_mean_size": 1.7}}}]}